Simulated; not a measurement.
{"property": "ideal shear strength", "host": "GaSb", "host_structure": "zinc-blende", "load": "shear on (1 1 1) along [-1 -1 2]", "series": ["Ideal strengths of zinc-blende GaSb", "The ideal strength of zinc-blende crystals in shear on (1 1 1) along [-1 -1 2]"], "definition": "The crystal's (1 1 1) planes, whose normal is z, are sheared evenly towards [-1 -1 2], which is x, with its atoms and the other five stresses relaxed. The ideal strength is the first peak of the true stress against the engineering strain, along a path that keeps the cell's periodicity and the symmetry that the load leaves. It is an upper bound for a crystal with no defects, and real ones usually fail far below it.", "method": "r²SCAN, PBEsol and RPBE each relaxed the crystal and followed its own path, in VASP 6.6.1 (a patched build), in a cell of 2 atoms with 4,096 k-points and Gaussian smearing of 0.1 eV. All values are from plane waves to 600 eV and the PAW datasets Ga_h and Sb_d_GW. Stresses were corrected for the basis's Pulay stress. An optimiser of ours relaxed whatever the load's symmetry leaves free, until what was left should change the stress by about 1% or 0.02 GPa, though a point, even the peak, can be some 6% high where the crystal is about to give way. The highest point was then nudged, within that symmetry, and relaxed again more tightly. A fall of under 2% or 0.03 GPa isn't counted as a peak. The peak is the highest calculated point, so its strain can be off by half a step, and its stress can be about 2% low. HSE06 is a single point at r²SCAN's peak, on 125 k-points. Its stress is the slope of its energy along that path, with r²SCAN's change to the finer mesh added, so it only estimates its own peak. The runs had no spin, and at the highest stress a start from parallel moments found no lower state. r²SCAN's path was tested near its highest stress, and further back if it was unstable there. The test took the phonons by finite displacements (Phonopy), at the 8 wavevectors of a supercell of 16 atoms with 96 k-points, and long waves in every direction from the elastic constants under that stress. It misses instabilities at other wavevectors, and any that has healed by that strain. Wavevectors are in the conventional cell's reciprocal vectors. Gaps are those on the k-mesh. There is no spin–orbit coupling, zero-point motion or temperature.", "known_errors": "On the cases calculated so far, the main method missed its check against published measurements, most of them taken from abstracts or at second hand: a crystal's lowest limit in shear differed from the stress at an indenter's first pop-in by 38% (1.9 GPa) at the median of 22 crystals, and was the higher in 12, and the order was right in 83% of the pairs whose measurements differ by over 30%. In a sample of cases, a finer k-mesh with less smearing moved most peaks by under 1%, but several metals' by up to 7%. Where a curve pauses, the mesh can also decide whether that pause counts as the first peak, and so change the value severalfold. Single points in a second code, our DFT code, on the same structures gave most peak stresses within 2%, and all over 1 GPa within 6%. Where PBEsol's peak was estimated in the same way as HSE06's, as a test, it missed that functional's own by 1% at the median, but by over 10% in a few cases.", "peak_stress_GPa": {"r2SCAN": 6.82, "PBEsol": 5.59, "RPBE": 5.18, "HSE06": 7.65}, "agreement": "The methods span 2.47 GPa, or 39% of their mean size.", "strain_at_the_peak_percent": {"r2SCAN": 26.8, "PBEsol": 24.5, "RPBE": 26.2}, "how_the_path_ends": {"r2SCAN, PBEsol and RPBE": "The stress passes through a smooth peak."}, "earlier_instability": "In r²SCAN no tested phonon or long wave is clearly unstable at a strain of 24.5%, where the stress is 99% of its highest.", "peak_stress_over_modulus_under_this_load_r2SCAN": 0.239, "unstrained_crystal": {"space_group": "F-43m (216)", "conventional_cell_to_which_the_indices_refer": {"r2SCAN": {"a_ang": 6.135}, "PBEsol": {"a_ang": 6.113}, "RPBE": {"a_ang": 6.283}}, "modulus_under_this_load_from_the_elastic_constants_r2SCAN_GPa": 28.6, "the_same_from_a_parabola_through_the_path's_first_three_points_r2SCAN_GPa": 28.8, "structure_r2SCAN": {"cell_ang": [[1.252, -2.169, 3.542], [1.252, 2.169, 3.542], [-2.505, 0.0, 3.542]], "atoms_ang": ["Ga 0.000 0.000 0.000", "Sb 0.000 0.000 2.657"]}}, "path_r2SCAN": {"columns": ["strain_percent", "stress_GPa", "energy_meV_per_atom", "volume_change_percent", "strain_along_z_percent", "the_Ga–Sb_bond_that_stretches_most_ang", "gap_eV"], "rows": ["0.0 | 0.0 | 0.0 | 0.0 | 0.0 | 2.657 | 0.38", "1.4 | 0.41 | 0.5 | 0.0 | 0.0 | 2.657 | 0.34", "3.5 | 1.06 | 3.3 | 0.0 | 0.0 | 2.658 | 0.27", "7.0 | 2.19 | 13.4 | 0.0 | 0.2 | 2.664 | 0.17", "10.5 | 3.33 | 30.8 | 0.0 | 0.4 | 2.673 | 0.0", "14.0 | 4.45 | 55.4 | 0.0 | 0.8 | 2.687 | 0.0", "17.5 | 5.38 | 86.5 | 0.1 | 1.2 | 2.707 | 0.0", "21.0 | 6.21 | 123.3 | 0.1 | 1.7 | 2.732 | 0.0", "24.5 | 6.73 | 164.9 | 0.2 | 2.2 | 2.763 | 0.0", "26.8 | 6.82 | 193.0 | 0.2 | 2.4 | 2.786 | 0.0", "28.0 | 6.82 | 208.3 | 0.1 | 2.5 | 2.8 | 0.0", "29.8 | 6.62 | 229.7 | 0.1 | 2.5 | 2.82 | 0.0", "31.5 | 6.23 | 250.1 | -0.2 | 2.4 | 2.836 | 0.0"]}, "tests_of_stability_r2SCAN": {"columns": ["strain_percent", "lowest_phonon", "stiffness_of_the_softest_long_wave_GPa"], "rows": ["24.5 | 0.34i THz at q = (0.5, 0.5, -0.5) | 5.6"]}, "path_PBEsol_strain_percent_and_stress_GPa": "0.0 0.0; 1.4 0.37; 3.5 0.95; 7.0 1.94; 10.5 2.97; 14.0 3.89; 17.5 4.69; 21.0 5.4; 24.5 5.59; 26.2 5.51; 28.0 5.24", "path_RPBE_strain_percent_and_stress_GPa": "0.0 0.0; 1.4 0.34; 3.5 0.86; 7.0 1.76; 10.5 2.68; 14.0 3.5; 17.5 4.22; 21.0 4.85; 24.5 5.15; 26.2 5.18; 28.0 5.15; 31.5 4.64", "at_the_highest_stress_r2SCAN": {"space_group": "Cm (8)", "stresses_xx_yy_zz_yz_xz_xy_GPa_tension_positive": [0.0, 0.0, 0.0, 0.0, 6.82, 0.0], "bonds_in_the_cell_with_their_lengths_unstrained_and_here_ang": ["1 Ga–Sb: 2.66 to 2.79", "2 Ga–Sb: 2.66 to 2.69", "1 Ga–Sb: 2.66 to 2.61"], "structure": {"cell_ang": [[2.19, -2.138, 3.628], [2.19, 2.138, 3.628], [-1.537, 0.0, 3.628]], "atoms_ang": ["Ga -0.084 0.000 0.039", "Sb 0.795 0.000 2.683"]}}, "gaps_there_on_HSE06's_mesh_eV": {"HSE06": 0.0, "r2SCAN": 0.0}, "run_times": ["r²SCAN relaxation of the crystal, in VASP (2 atoms): 235 s on 16 vCPUs (AMD EPYC).", "r²SCAN relaxations along the path, in VASP, 5 runs (2 atoms): 1,115 to 1,613 s each on 16 vCPUs (AMD EPYC).", "r²SCAN single point at the peak, and a trial of moments, in VASP (2 atoms): 1,586 s on 16 vCPUs (AMD EPYC).", "HSE06 single point at the peak, in VASP (2 atoms): 2,167 s on 32 vCPUs (AMD EPYC).", "r²SCAN single point at the peak, in VASP (2 atoms): 43 s on 16 vCPUs (AMD EPYC).", "r²SCAN phonons and stiffness of the unstrained crystal, in VASP (32 atoms): 6,868 s on 32 vCPUs (Intel Xeon).", "r²SCAN phonons and stiffness of the strained crystal, in VASP (16 atoms): 9,771 s on 32 vCPUs (AMD EPYC).", "PBEsol relaxation of the crystal, in VASP (2 atoms): 38 s on 16 vCPUs (AMD EPYC).", "PBEsol relaxations along the path, in VASP, 2 runs (2 atoms): 864 to 1,373 s each on 16 vCPUs (AMD EPYC).", "RPBE relaxation of the crystal, in VASP (2 atoms): 53 s on 16 vCPUs (AMD EPYC).", "RPBE relaxations along the path, in VASP, 2 runs (2 atoms): 695 to 1,334 s each on 16 vCPUs (AMD EPYC)."]}